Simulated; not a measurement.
{"property": "nucleation of a metal on a surface: a small cluster, flat against heaped", "metal": "W", "atoms": 5, "substrate": "monolayer MoTe₂", "series": ["W clusters on monolayer MoTe₂, by the number of atoms", "Clusters of 5 atoms on monolayer MoTe₂, by the metal", "Clusters of 5 W atoms, by the substrate"], "slab": "It's one free-standing layer. Its cell has 48 atoms.", "method": "Plane-wave PAW DFT, with a dipole correction, a 2×2 k-mesh and 0.03 eV of Gaussian smearing, from which the energies are extrapolated to none. r²SCAN+rVV10 (cutoff 450 eV) chose the structures. PBEsol (420 eV) and rev-vdW-DF2 (420 eV) relaxed those again wherever they give a value, with no wider search. Each of these has its own lattice constant. In the DFT code each final energy had a search for lower electronic states with collinear spins, which doesn't try every magnetic order. There is no spin–orbit, zero-point or thermal term, and no vibrations were calculated. The free atom is in each method's lowest state, which needn't be the real atom's.", "search": "The learned potentials PET-MAD-S v1.6.0 and PET-OMat-S v1.0.0 (with D3) and a third one relaxed 550 random, grown and altered starts, some of them as deep as the lone adatom, and any that split or came within 4.3 Å of its periodic image was dropped. r²SCAN+rVV10 at 450 eV on a 1×1 k-mesh shifted off Γ began to relax 22 of their low structures, and went on with 9, of which 5 had the full settings. A potential also chose some of the relaxations' steps, but every structure here ends on DFT's own forces (at most 0.06 eV/Å, or 0.08 in the other relaxed methods).", "definitions": "A cluster is heaped if an atom sits on top of others, or stands over 1.2 Å above one and clearly further from the slab, so an upright one counts. Any other is called flat, and can be tilted, puckered or even three-dimensional. Either may be a saddle. One under which a bond of the slab has parted counts apart, as reacted. Reactions, alloying and defects weren't searched for. But for their difference, the energies are of the lower of flat and heaped, and a positive binding is a gain.", "known_errors": "This method missed our own marks against measurements. In r²SCAN+rVV10, dimers' binding on metals had a median error of 47% (0.09 eV; always guessing the measured median gives 34%), too strong in 6 of 14, with the right sign in 10 of 11 changes over 0.1 eV. Lone atoms' binding, nearly all on metals, had a median error of 26% (0.53 eV; always guessing the measured median gives 15%), too strong in 21 of 26, with the right sign in 48 of 62 changes over 0.1 eV. Whether the flat cluster of six is the lower gave the observed wetting in 50 of 59 pairs, and wrongly said 'wets' in 9 and 'does not wet' in 0, while guessing that metals alone are wetted gets 50. No nitride, silica or passivated face was among these. A search of twice the effort from another seed, on 25 random pairs of this sort, ended over 0.1 eV lower for 8 of 129 structures and as much higher for 1 (by at most 1.2 eV, or 11% of that one's binding against free atoms). It found 6 forms that the first hadn't, and missed 3. With a denser mesh (and a metal one layer thicker) or a wider sheet, the binding per atom of 12 clusters of four against free atoms moved by at most 0.09 eV (2%). Heaped less flat moved by at most 0.11 eV (10% of its mean size), but for one case whose new search missed the lowest heap, by 2.0 eV.", "doubts": ["Some of these results are doubtful; see the notes after them."], "note": "Its flat form's atoms differ in height by 1.1 Å, so that form isn't a level layer.", "energies_eV": {"heaped less flat, for the whole cluster (positive if flat is lower)": {"r²SCAN+rVV10": -2.55, "PBEsol": -2.43, "rev-vdW-DF2": -2.4}, "binding per atom, against lone adatoms": {"r²SCAN+rVV10": -0.32, "PBEsol": 0.07, "rev-vdW-DF2": -0.02}, "binding of the last atom, against a lone adatom": {"r²SCAN+rVV10": 0.96, "PBEsol": 1.13, "rev-vdW-DF2": 1.1}, "energy per atom over the bulk metal": {"r²SCAN+rVV10": 3.69, "PBEsol": 3.55, "rev-vdW-DF2": 3.41}, "binding per atom, against free atoms": {"r²SCAN+rVV10": 4.67, "PBEsol": 5.6, "rev-vdW-DF2": 5.32}, "binding against two clusters, of 3 and 2 atoms": {"r²SCAN+rVV10": 6.28, "PBEsol": 6.33, "rev-vdW-DF2": 6.03}}, "agreement_on_the_sign": {"heaped less flat, for the whole cluster (positive if flat is lower)": "all 3 methods agree", "binding per atom, against lone adatoms": "the methods disagree"}, "reacted_over_the_lowest_intact_in_r²SCAN+rVV10_eV": -10.98, "structures_in_r²SCAN+rVV10": {"surface_cell_ang": [[14.16, 0.0], [7.08, 12.26]], "flat": {"shape": "three-dimensional", "raised_atoms": 0, "distances_between_neighbours_ang": [2.22, 2.26, 2.44, 2.48, 2.56, 2.6, 2.72], "each_atom's_nearest_in_the_slab_ang": ["Te 2.84", "Te 2.71", "Te 2.70, Te 2.76, Te 2.86", "Te 2.86", "Te 2.69"], "heights_over_the_clean_slab's_highest_atom_but_H_ang": [2.48, 2.62, 1.49, 2.48, 2.26], "largest_move_of_a_slab_atom_but_H_ang": 0.47, "bader_charge_e": 0.95, "atoms'_Hirshfeld_moments_muB": [-0.4, -0.2, 0.1, 0.5, 0.4], "moment_of_the_cell_muB": 2.0, "highest_filled_and_lowest_empty_level_on_the_mesh_from_the_vacuum_eV": [-4.09, -3.8], "binding_within_the_cluster_lifted_off_and_frozen_eV": 16.27, "binding_of_that_frozen_cluster_to_the_slab_eV": 4.52, "distance_to_its_periodic_image_ang": 10.0, "atoms_from_its_middle_ang": ["W -1.46 -1.91 0.21", "W 2.25 0.52 0.35", "W 0.49 -0.74 -0.77", "W 0.43 1.80 0.21", "W -1.70 0.33 -0.01"], "nearest_slab_atoms_ang": ["Te -1.20 0.40 -2.64", "Te 0.79 -3.03 -2.18", "Te 2.66 0.32 -2.32", "Te -2.72 -2.82 -2.16", "Te 0.81 3.31 -2.18", "Mo 0.78 -0.95 -3.94"]}, "heaped": {"shape": "three-dimensional", "raised_atoms": 1, "distances_between_neighbours_ang": [2.33, 2.33, 2.37, 2.4, 2.41, 2.51, 2.54, 2.83, 2.92], "each_atom's_nearest_in_the_slab_ang": ["Te 2.79, Te 2.80, Te 2.81", "Te 2.91", "Te 2.94", "Te 2.79", "Te 4.58"], "heights_over_the_clean_slab's_highest_atom_but_H_ang": [1.76, 2.91, 2.78, 2.57, 4.09], "largest_move_of_a_slab_atom_but_H_ang": 0.19, "bader_charge_e": 0.82, "atoms'_Hirshfeld_moments_muB": [0.1, 0.4, 0.4, -0.2, 0.1], "moment_of_the_cell_muB": 2.0, "highest_filled_and_lowest_empty_level_on_the_mesh_from_the_vacuum_eV": [-3.87, -3.59], "binding_within_the_cluster_lifted_off_and_frozen_eV": 19.07, "binding_of_that_frozen_cluster_to_the_slab_eV": 4.27, "distance_to_its_periodic_image_ang": 10.5, "atoms_from_its_middle_ang": ["W 1.02 0.62 -1.06", "W -1.08 1.47 0.08", "W 0.77 -1.65 -0.04", "W -1.39 -0.81 -0.25", "W 0.69 0.36 1.27"], "nearest_slab_atoms_ang": ["Te 2.89 1.71 -2.83", "Te -2.43 -1.33 -2.79", "Te 1.15 -1.44 -2.95", "Te -0.85 1.83 -2.80"]}, "reacted": {"shape": "three-dimensional", "distances_between_neighbours_ang": [2.6, 2.73, 2.77, 2.79, 2.81, 3.01, 3.15], "each_atom's_nearest_in_the_slab_ang": ["Mo 2.56, Mo 2.61, Te 2.75, Te 2.77, Te 2.80, Te 2.81", "Mo 2.38, Te 2.64, Te 2.64, Te 2.65", "Mo 2.73, Mo 2.84, Te 2.84, Te 2.85, Te 2.86, Te 2.91", "Mo 2.59, Te 2.73, Te 2.78, Mo 2.79, Te 2.79, Te 2.81", "Mo 2.63, Mo 2.73, Te 2.83, Mo 2.84, Te 2.84, Te 2.85"], "heights_over_the_clean_slab's_highest_atom_but_H_ang": [-1.77, -0.45, -1.78, -1.64, -1.55], "slab_bonds_parted": {"Mo–Te": 11}, "largest_move_of_a_slab_atom_but_H_ang": 2.26, "bader_charge_e": 2.31, "atoms'_Hirshfeld_moments_muB": [0.0, 0.0, 0.0, 0.0, 0.0], "moment_of_the_cell_muB": 0.0, "highest_filled_and_lowest_empty_level_on_the_mesh_from_the_vacuum_eV": [-4.36, -4.16], "distance_to_its_periodic_image_ang": 8.8, "atoms_from_its_middle_ang": ["W 2.50 1.05 -0.33", "W 0.11 0.87 0.98", "W 1.41 -1.50 -0.34", "W -1.18 -1.33 -0.20", "W -2.85 0.90 -0.11"], "nearest_slab_atoms_ang": ["Mo -0.17 0.99 -1.38", "Mo 4.07 -0.95 -0.04", "Mo -3.72 -1.63 -0.61", "Mo 1.40 3.41 -0.21", "Mo -1.36 3.07 -0.11", "Te -1.86 -0.29 2.28", "Te 0.03 3.17 2.28", "Te 2.21 -0.28 2.12", "Te -0.13 -3.24 1.44", "Te 3.60 2.87 -2.07", "Te 1.81 -0.08 -2.77", "Te -2.15 -0.28 -2.60", "Te 3.64 2.88 1.46", "Te -0.14 -3.13 -2.08", "Te -5.06 -0.10 1.33", "Mo 1.67 -4.32 -0.31", "Mo -5.42 2.09 -0.34", "Te -3.57 3.13 1.53", "Te -3.47 3.04 -1.96", "Te 3.39 -2.89 -1.96", "Mo -1.98 -4.30 -0.40", "Mo 5.51 1.85 -0.28", "Te 3.49 -3.21 1.48", "Te -5.36 -0.03 -2.17"]}}, "lone_adatom": {"binding_against_the_free_atom_eV": {"r²SCAN+rVV10": 4.99, "PBEsol": 5.53, "rev-vdW-DF2": 5.34}, "in_r²SCAN+rVV10": {"each_atom's_nearest_in_the_slab_ang": ["Mo 2.50, Mo 2.54, Mo 2.54, Te 2.72, Te 2.72, Te 2.72"], "heights_over_the_clean_slab's_highest_atom_but_H_ang": [-1.79], "largest_move_of_a_slab_atom_but_H_ang": 0.54, "bader_charge_e": 0.54, "atoms'_Hirshfeld_moments_muB": [0.2], "moment_of_the_cell_muB": 2.0, "highest_filled_and_lowest_empty_level_on_the_mesh_from_the_vacuum_eV": [-4.12, -3.98]}}, "free_atom's_unpaired_electrons": {"r²SCAN+rVV10": 6.0, "PBEsol": 6.0, "rev-vdW-DF2": 6.0, "HSE06+D3(BJ)": 6.0}, "bulk_metal_cohesive_energy_eV": {"r²SCAN+rVV10": 8.35, "PBEsol": 9.14, "rev-vdW-DF2": 8.73}, "clean_slab_in_r²SCAN+rVV10": {"band_edges_from_the_vacuum_on_a_3x3_mesh_through_Gamma_eV": [-5.07, -3.9]}, "other_runs": "Those of the lone adatom, the clean slab and the other references are in this pair's record of two atoms, and each smaller cluster's in its own.", "notes_on_the_results": {"doubts": ["The lone adatom lies 1.8 Å below the slab's highest atom but H, and so in the surface or a hollow of it.", "In r²SCAN+rVV10 the lone adatom has sunk into the surface, while 5 of the 5 atoms of the cluster that the energies use lie over 1.5 Å higher. So its bindings against lone adatoms include the cost of bringing those up, and don't say how atoms bind when they meet on top of the surface.", "With 1, 2, 3, 4 and 5 W a reacted structure lies lower in r²SCAN+rVV10, so the intact ones that the energies use are only metastable.", "The program questioned the state or energy of the flat cluster in r²SCAN+rVV10 (unconfirmed_state)."]}, "run_times": ["relaxations with a learned potential, and not DFT, 5 runs (53 atoms): 1 to 11 s each on one shared H100.", "search for a cluster's structures on the learned potential PET-MAD-S v1.6.0 (53 atoms): 307 s on 8 vCPUs (Intel Xeon).", "search for a cluster's structures on the learned potential PET-OMat-S v1.0.0 (53 atoms): 244 s on 8 vCPUs (Intel Xeon).", "r²SCAN+rVV10 points of a first look at a cluster, in the DFT code, 11 runs (53 atoms): 443 to 1,666 s each on 8 vCPUs (AMD EPYC, AMD EPYC 9755, Intel Xeon).", "r²SCAN+rVV10 points of a first look at a cluster (first steps chosen on PET-OMat-S v1.0.0, corrected to them), in the DFT code, 5 runs (53 atoms): 358 to 1,190 s each on 8 vCPUs (AMD EPYC, AMD EPYC 9755, Intel Xeon).", "r²SCAN+rVV10 points of a first look at a cluster (first steps chosen on PET-MAD-S v1.6.0, corrected to them), in the DFT code, 3 runs (53 atoms): 572 to 1,031 s each on 8 vCPUs (AMD EPYC, Intel Xeon).", "r²SCAN+rVV10 points that relax a cluster (first steps chosen on PET-MAD-S v1.6.0, corrected to them), in the DFT code (53 atoms): 151 s on 8 vCPUs (AMD EPYC).", "r²SCAN+rVV10 points that relax a cluster, in the DFT code, 4 runs (53 atoms): 426 to 843 s each on 8 vCPUs (AMD EPYC 9755, Intel Xeon).", "r²SCAN+rVV10 points that relax a cluster (first steps chosen on PET-OMat-S v1.0.0, corrected to them), in the DFT code (53 atoms): 220 s on 8 vCPUs (Intel Xeon).", "r²SCAN+rVV10 points that relax a cluster, with the search for lower states, in the DFT code, 3 runs (53 atoms): 659 to 1,896 s each on 16 vCPUs (AMD EPYC, Intel Xeon).", "r²SCAN+rVV10 points that relax a cluster, with the search for lower states (first steps chosen on PET-MAD-S v1.6.0, corrected to them), in the DFT code (53 atoms): 2,296 s on 16 vCPUs (Intel Xeon).", "search for a cluster's structures at the lone adatom's depth, on the learned potential PET-MAD-S v1.6.0, 2 runs (53 atoms): 87 to 122 s each on 16 vCPUs (AMD EPYC, Intel Xeon).", "search for a cluster's structures at the lone adatom's depth, on the learned potential PET-OMat-S v1.0.0, 2 runs (53 atoms): 86 to 103 s each on 16 vCPUs (AMD EPYC, Intel Xeon).", "r²SCAN+rVV10 points of a first look at a cluster (first steps chosen on PET-MAD-S v1.6.0, corrected to them), in the DFT code, 2 runs (53 atoms): 26 to 27 s each on one H100.", "r²SCAN+rVV10 points of a first look at a cluster (first steps chosen on PET-OMat-S v1.0.0, corrected to them), in the DFT code (53 atoms): 23 s on one H100.", "r²SCAN+rVV10 points that relax a cluster (first steps chosen on PET-MAD-S v1.6.0, corrected to them), in the DFT code, 2 runs (53 atoms): 23 to 25 s each on one H100.", "r²SCAN+rVV10 points that relax a cluster (first steps chosen on PET-OMat-S v1.0.0, corrected to them), in the DFT code (53 atoms): 38 s on one H100.", "r²SCAN+rVV10 points that relax a cluster, with the search for lower states (first steps chosen on PET-MAD-S v1.6.0, corrected to them), in the DFT code (53 atoms): 38 s on one H100.", "PBEsol points that relax a cluster, with the search for lower states (first steps chosen on PET-MAD-S v1.6.0, corrected to them), in the DFT code (53 atoms): 441 s on 16 vCPUs (AMD EPYC).", "rev-vdW-DF2 points that relax a cluster, with the search for lower states (first steps chosen on PET-MAD-S v1.6.0, corrected to them), in the DFT code (53 atoms): 616 s on 16 vCPUs (Intel Xeon).", "r²SCAN+rVV10 single points of a cluster lifted off its slab, with the search for lower states, in the DFT code, 2 runs (5 atoms): 568 to 793 s each on 8 vCPUs (AMD EPYC 9755).", "PBEsol points that relax a cluster, with the search for lower states, in the DFT code (53 atoms): 945 s on 16 vCPUs (AMD EPYC 9755).", "rev-vdW-DF2 points that relax a cluster, with the search for lower states, in the DFT code (53 atoms): 1,545 s on 16 vCPUs (Intel Xeon Platinum 8375C)."]}